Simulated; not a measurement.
{"series": "Adsorption of XeF2 on H-ended (100) faces", "what_changes": "the semiconductor", "about": "These values are gathered from the members' own records, and the series may have further members that aren't given here. A pair of members is compared in the methods that have both. The methods disagree on it if two put it in opposite orders, each by more than any stated margin, and it's otherwise too close to tell if one is within that margin. Signs are counted likewise. A percentage is null where the mean size is within the margin. Agreement between methods doesn't show that they're right.", "quantities": [{"quantity": "adsorption energy, in eV", "methods_and_checks": ["Plane-wave PAW DFT, with one adsorbate in a periodic slab's cell. A learned potential proposed the poses, r²SCAN+rVV10 relaxed the best, and the other functionals took its lowest structure, which they relaxed again on metals and left as it was elsewhere, so another form may be lower in them. Each value is for the lowest structure found in which the adsorbate stays whole, counted from the clean slab and the free adsorbate, and is negative for binding. A member that reacted in every start, or in effect in its lowest structure, is missing. Reactions weren't searched for and no barrier was calculated, so a member with no remark on a lower product may be only metastable too. Members can also differ in their cell, as each one's coverage shows, and unlike surfaces in their slab's thickness and in how fully they're ended."], "members": [{"member": "Si(100)-(2×1), with one H on each dimer atom", "note": "0.8 per nm²; no bond to the surface; the search also met a lower product of a reaction, at -6.60 eV in r²SCAN+rVV10; its class is unchecked against measurements", "r²SCAN+rVV10": -0.24, "rev-vdW-DF2": -0.21, "RPBE-D3": -0.21, "HSE06-D3": -0.3, "ωB97M-V": -0.26}, {"member": "Si₀.₅Ge₀.₅(100)-(2×1), with one H on each dimer atom", "note": "0.8 per nm²; no bond to the surface; the search also met a lower product of a reaction, at -5.90 eV in r²SCAN+rVV10; its class is unchecked against measurements", "r²SCAN+rVV10": -0.33, "rev-vdW-DF2": -0.29, "RPBE-D3": -0.25, "HSE06-D3": -0.34, "ωB97M-V": -0.36}, {"member": "Ge(100)-(2×1), with one H on each dimer atom", "note": "0.8 per nm²; no bond to the surface; the search also met a lower product of a reaction, at -5.25 eV in r²SCAN+rVV10; its class is unchecked against measurements", "r²SCAN+rVV10": -0.28, "rev-vdW-DF2": -0.18, "RPBE-D3": -0.14, "HSE06-D3": -0.27, "ωB97M-V": -0.32}], "agreement": {"margin": 0.05, "all methods": {"on_each_member's_sign": {"agree": 3, "disagree": 0}, "on_each_pair's_order": {"agree": 0, "disagree": 1, "too_close_to_tell": 2}}, "rev-vdW-DF2 against r²SCAN+rVV10": {"on_each_member's_sign": {"agree": 3, "disagree": 0}, "on_each_pair's_order": {"agree": 1, "disagree": 0, "too_close_to_tell": 2}, "mean_difference": 0.0567, "mean_absolute_difference_as_percent_of_the_mean_size": 20.0, "mean_absolute_difference_in_changes_between_members_as_percent_of_their_mean_size": 77.8}, "RPBE-D3 against r²SCAN+rVV10": {"on_each_member's_sign": {"agree": 3, "disagree": 0}, "on_each_pair's_order": {"agree": 0, "disagree": 0, "too_close_to_tell": 3}, "mean_difference": 0.0833, "mean_absolute_difference_as_percent_of_the_mean_size": 29.4, "mean_absolute_difference_in_changes_between_members_as_percent_of_their_mean_size": 122.2}, "HSE06-D3 against r²SCAN+rVV10": {"on_each_member's_sign": {"agree": 3, "disagree": 0}, "on_each_pair's_order": {"agree": 0, "disagree": 0, "too_close_to_tell": 3}, "mean_difference": -0.02, "mean_absolute_difference_as_percent_of_the_mean_size": 9.4, "mean_absolute_difference_in_changes_between_members_as_percent_of_their_mean_size": 77.8}, "ωB97M-V against r²SCAN+rVV10": {"on_each_member's_sign": {"agree": 3, "disagree": 0}, "on_each_pair's_order": {"agree": 1, "disagree": 0, "too_close_to_tell": 2}, "mean_difference": -0.03, "mean_absolute_difference_as_percent_of_the_mean_size": 10.6, "mean_absolute_difference_in_changes_between_members_as_percent_of_their_mean_size": 22.2}}}]}